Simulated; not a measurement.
{"property": "segregation of a dopant, solute or vacancy to a planar fault", "host": "SiC", "host_structure": "4H", "fault": "quadruple Shockley stacking fault (4,4) on (0 0 0 1)", "guest": "C on a site of Si, neutral", "series": ["Guests on sites of Si at the quadruple Shockley stacking fault (4,4) on (0 0 0 1) in 4H-SiC"], "definition": "A segregation energy is that of the cell with the guest at a site, less that with it at the reference, 13.5 Å from the fault's middle. A negative one means that the fault binds the guest. The fault's numbers are Zhdanov's, counted towards the Si face. The record is for this charge alone, which needn't be the stable one. The perfect crystal has two unlike sites, and the reference is the lower, which is cubic. Far from the fault the hexagonal one lies 0.043 eV higher in r²SCAN, and that much of such a site's energy isn't the fault's doing.", "method": "r²SCAN in VASP 6.6.1, with plane waves and PAW, in a fixed periodic cell of 288 sites, in which the faults lie 30 Å apart and the guest 10.7 Å from its images. The learned potential PET-MAD, which knows no charge, relaxed 24 starts, with the guest or its neighbours pushed off each site. r²SCAN relaxed every atom, from each ideal site, shaken and without symmetry. It took the PAW files Si and C, and our own optimiser moved the atoms. Any Bader charges are critic2's, on VASP's grid, and any moments are within the PAW spheres. The plane waves had a cutoff of 500 eV, with Gaussian smearing of 0.01 eV, and energies are taken to zero width. The k-mesh was 2×2×1, shifted off Γ. Each final structure was run with and without spin, unless it had closed shells and a gap of over 0.4 eV, and the lower state kept. HSE06 and PBEsol repeated the main sites as single points on r²SCAN's structures, at 500 and 500 eV. The structures were scaled by 1.001 for PBEsol, which brings the pure host to that functional's own volume. HSE06 began from r²SCAN's spin, at the one k-point (¼, ¼, ¼) and with a coarser grid for the orbitals, and its energies add r²SCAN's change from those to its own mesh and grid. There is no spin–orbit coupling, and no vibration or temperature. Neighbours are listed out to 2.30 Å, or to 1.22 times the nearest one's distance if that is more. The clean fault's and the perfect crystal's values are from smaller cells, with their own meshes and cutoffs.", "known_errors": "No segregation energy has been checked against a measurement. Wider or longer cells moved ten guests' energies by 0.003 eV (3%) on average, and at most by 0.019. A search with about three times the starts, and harder shakes, changed one of 32 cases drawn at random by over 0.01 eV: an interstitial H, by 0.08. None of those guests had a lone pair. Any checks and tests that are quoted were made in another program, our DFT code, on like cells. On 33 cases in semiconductors, the two programs' segregation energies differed on average by 0.005 eV (2%) in r²SCAN and 0.004 (2%) in HSE06, and at most by 0.04 of 1.5 eV.", "segregation_energy_on_the_site_nearest_the_fault's_middle_eV": {"r2SCAN": 0.037, "HSE06": 0.036, "PBEsol": 0.042}, "agreement": "The methods agree on the sign. They span 0.006, or 16% of their mean size.", "lowest_site_near_the_fault": {"height_ang": 1.57, "segregation_energy_eV": {"r2SCAN": -0.013, "HSE06": -0.013, "PBEsol": -0.014}}, "sites": [{"height_ang": -0.95, "segregation_energy_eV": {"r2SCAN": 0.037, "HSE06": 0.036, "PBEsol": 0.042}, "r2SCAN": {"without_the_guest": {"stacking": "hexagonal", "neighbours_ang": "3 C at 1.885, 1 C at 1.893"}, "neighbours_ang": "3 C at 1.679, 1 C at 1.697", "move_off_the_site_ang": 0.01, "bader_charge_e": 0.1, "gap_on_a_mesh_that_misses_the_band_edges_eV": 2.52}}, {"height_ang": 1.57, "segregation_energy_eV": {"r2SCAN": -0.013, "HSE06": -0.013, "PBEsol": -0.014}, "r2SCAN": {"without_the_guest": {"stacking": "cubic", "neighbours_ang": "4 C at 1.884"}, "neighbours_ang": "4 C at 1.676", "move_off_the_site_ang": 0.01, "bader_charge_e": 0.1, "gap_on_a_mesh_that_misses_the_band_edges_eV": 2.52}}, {"height_ang": -3.46, "segregation_energy_eV": {"r2SCAN": 0.016}, "r2SCAN": {"without_the_guest": {"stacking": "cubic", "neighbours_ang": "4 C at 1.884"}, "neighbours_ang": "4 C at 1.681", "move_off_the_site_ang": 0.0, "bader_charge_e": 0.1, "gap_on_a_mesh_that_misses_the_band_edges_eV": 2.5}}, {"height_ang": 4.09, "segregation_energy_eV": {"r2SCAN": 0.01}, "r2SCAN": {"without_the_guest": {"stacking": "cubic", "neighbours_ang": "3 C at 1.883, 1 C at 1.888"}, "neighbours_ang": "4 C at 1.681", "move_off_the_site_ang": 0.0, "bader_charge_e": 0.1, "gap_on_a_mesh_that_misses_the_band_edges_eV": 2.51}}, {"height_ang": -13.53, "role": "the reference", "stands_at_eV": 0.0, "r2SCAN": {"without_the_guest": {"stacking": "cubic", "neighbours_ang": "4 C at 1.884"}, "neighbours_ang": "4 C at 1.677", "move_off_the_site_ang": 0.01, "bader_charge_e": 0.1, "gap_on_a_mesh_that_misses_the_band_edges_eV": 2.49}}, {"height_ang": 14.15, "segregation_energy_eV": {"r2SCAN": 0.043}, "r2SCAN": {"without_the_guest": {"stacking": "hexagonal", "neighbours_ang": "3 C at 1.885, 1 C at 1.892"}, "neighbours_ang": "3 C at 1.679, 1 C at 1.698", "move_off_the_site_ang": 0.01, "bader_charge_e": 0.1, "gap_on_a_mesh_that_misses_the_band_edges_eV": 2.49}}], "relaxation_volume_at_the_reference_from_the_cell's_pressure_r2SCAN_ang3": -9.6, "clean_fault_r2SCAN": {"energy_mJ_per_m2": -4.2, "expansion_along_the_normal_ang": -0.015, "volume_for_each_site_ang3": 10.31}, "perfect_crystal_r2SCAN": {"space_group": "P6_3mc (186)", "unstrained_cell_to_which_the_indices_refer": {"a_ang": 3.076, "b_ang": 3.076, "c_ang": 10.071, "alpha": 90.0, "beta": 90.0, "gamma": 120.0}, "bulk_modulus_at_fixed_shape_and_sites_GPa": 228, "unstrained_gap_on_its_own_denser_mesh_eV": 2.61}, "structures_r2SCAN": {"about": "The atoms are those nearest the guest, in Å from it, with z along the fault's normal.", "cell_ang": [[9.228, -5.328, 0.0], [0.0, 10.655, 0.0], [0.0, 0.0, 30.199]], "at_a_height_of_-0.95_ang": ["C 0.000 0.000 0.000", "C -1.372 -0.792 -0.557", "C 0.000 1.584 -0.557", "C 1.372 -0.792 -0.557", "C 0.000 0.000 1.697", "Si -1.503 -0.868 -2.474", "Si 0.000 1.736 -2.474", "Si 1.504 -0.868 -2.474", "Si -1.497 -2.631 0.016", "Si 1.530 2.613 0.016", "Si 3.027 0.019 0.016", "Si 1.498 -2.632 0.016", "Si -3.028 0.019 0.016", "Si -1.530 2.613 0.016", "Si -1.522 -0.879 2.468", "Si 0.000 1.758 2.468", "Si 1.523 -0.879 2.468"], "at_the_reference": ["C 0.000 0.000 0.000", "C 0.000 0.000 1.676", "C -1.368 0.790 -0.562", "C 0.000 -1.580 -0.562", "C 1.368 0.790 -0.562", "Si 1.522 -0.879 2.459", "Si -1.523 -0.879 2.459", "Si 0.000 1.758 2.459", "Si 1.501 2.629 0.002", "Si -1.501 2.629 0.002", "Si 3.028 -0.015 0.002", "Si -1.526 -2.615 0.002", "Si 1.527 -2.615 0.002", "Si -3.027 -0.015 0.002", "Si -1.502 0.867 -2.488", "Si 0.000 -1.735 -2.488", "Si 1.502 0.867 -2.488", "C 0.000 0.000 -3.174"]}, "run_times": ["r²SCAN relaxation of the perfect crystal, in VASP (8 atoms): 614 s on 16 vCPUs (AMD EPYC).", "r²SCAN relaxation of a fault, with single points of it and of the perfect crystal, in VASP (24 atoms): 314 s on 32 vCPUs (AMD EPYC).", "a search of a guest's sites and forms on the learned potential PET-MAD (288 atoms): 124 s on 16 vCPUs (AMD EPYC).", "r²SCAN runs of the wide cell without a guest, in VASP, 2 runs (288 atoms): 853 to 7,071 s each on 32 vCPUs (AMD EPYC).", "r²SCAN relaxation and single point of a guest at one site, in VASP, 6 runs (288 atoms): 4,635 to 6,070 s each on 32 vCPUs (AMD EPYC).", "HSE06 single points on r²SCAN's structures, in VASP, 3 runs (288 atoms): 1,863 to 2,484 s each on 32 vCPUs (AMD EPYC, Intel Xeon).", "PBEsol search for the perfect crystal's volume, in VASP (8 atoms): 41 s on 16 vCPUs (AMD EPYC).", "PBEsol single points on r²SCAN's structures, in VASP, 3 runs (288 atoms): 433 to 513 s each on 32 vCPUs (AMD EPYC)."]}